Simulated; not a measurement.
{"formula": "Ag3BiS3", "space_group": "R3c", "property": "surface energy and band edges", "of": {"face": "(0 2 -2 1)", "terminations": ["S, with Ag at 0.25 Å and Ag at 0.97 Å beneath it as cut", "Ag, with S at 0.28 Å and Bi at 0.63 Å beneath it as cut"]}, "method": {"name": "r²SCAN on a slab", "program": "dft"}, "notes": ["The cut isn't flat, but goes round some atoms.", "The cut breaks 5.3 Ag–S (2.46 to 2.74 Å) and 2.7 Bi–S (2.59 Å) bonds per nm², besides 2.7 Ag–Ag (3.12 Å) contacts, for the two new faces together.", "The slab's two sides differ, so its energy and stress are their means, and any pair of numbers is in the order of the terminations.", "The slab is bare and stoichiometric. A learned potential (PET-OMat) chose its cut and starting positions, from which r²SCAN relaxed it, with its middle held.", "The values leave out spin–orbit coupling.", "The remaining notes are on the crystal's structure and ground state.", "r²SCAN puts Cu's and Ag's filled d levels too high, so such a compound's gap is typically 0.6 to 1.1 eV too narrow, and can close.", "With spin–orbit coupling a gap in r²SCAN is usually too narrow, so it needn't be nearer the real one than the gap without."], "caution": "Some of these results are doubtful; see the notes after them.", "structure": {"cell": {"a": 11.275, "c": 8.705}, "sites": [["Ag", "18b", 0.0344, 0.3006, 0], ["Bi", "6a", 0, 0, 0.3194], ["S", "18b", 0.2132, 0.4414, 0.3288]], "relaxed_in": "r²SCAN", "starting_structure": "a guess, made by putting other elements into another crystal's structure, and relaxing or resizing it with learned potentials", "slab": {"atoms": 42, "thickness_A": 12.8, "surface_cell": {"a": 8.72, "b": 8.72, "gamma": 99.5}}}, "values": {"mean_surface_energy_J_per_m2": null, "ionisation_energy_eV": null, "electron_affinity_eV": null}, "ground_state": {"method": "r²SCAN", "program": "dft", "energy_above_hull_meV_per_atom": 16, "magnetic_order": "none"}, "notes_on_the_results": {"notes": ["More than 3.5 Å below the face, neighbouring atoms move 0.7 Å against each other as the slab relaxes, so it may no longer be a piece of this crystal. So its figures are unreliable, and none is given as a value.", "The remaining notes are on the crystal's structure and ground state.", "Another structure of this formula, one built by analogy with a form of Ag₃SbS₃, in space group P2_1/c, lies 11 meV per atom below the crystal."], "on_the_method": {"known_error": "None applies, since it gives no value."}}, "run_times": {"this_property": ["The learned potential PET-OMat, first guess at the structure, which DFT may not use (14 atoms): 13 s on 4 vCPUs (AMD EPYC).", "The learned potential PET-OMat, screening and relaxations of candidate slabs, 5 runs (at most 128 atoms): from 84 s (1 face) to 7.4 min (12 faces) on 16 vCPUs (AMD EPYC), summing to 17 min.", "r²SCAN single point, 24 runs: from 27 s (42 atoms, 9 k-points, cell with vacuum) to 16 min (140 atoms, 28 k-points, cell with vacuum) on 16 vCPUs (Intel Xeon), summing to 84 min.", "r²SCAN single point, 9 runs: from 14 s (14 atoms, 54 k-points) to 60 s (14 atoms, 120 k-points) on 4 vCPUs (Intel Xeon), summing to 4.6 min.", "r²SCAN relaxation in a fixed cell, 5 runs (cell with vacuum): from 30 s (28 atoms, 6 k-points, 8 steps) to 4.8 min (56 atoms, 6 k-points, 12 steps) on 16 vCPUs (Intel Xeon), summing to 9.6 min.", "r²SCAN single point with band energies (42 atoms, 9 k-points, bands at 20 k-points, cell with vacuum): 63 s on 16 vCPUs (Intel Xeon).", "r²SCAN single point with band energies, 2 runs (14 atoms, bands at 1 k-point): 11 s (3×3×3 k-mesh) and 17 s (54 k-points) on 4 vCPUs (Intel Xeon).", "HSE06 single point with band energies (14 atoms, 54 k-points, bands at 3 k-points): 90 s on 16 vCPUs (Intel Xeon).", "HSE06 single point (28 atoms, 4 k-points, cell with vacuum): 65 s on 16 vCPUs (Intel Xeon).", "Together these used 31 vCPU-hours.", "These runs were for 8 cuts of its faces together."]}}